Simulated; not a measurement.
{"material": "amorphous As₂₉Ge₁₈Ga₉S₃₅.₂Te₈.₈", "family": "chalcogenide glasses", "design": {"Ge": 18, "As": 29, "Sb": 0, "Si": 0, "Ga": 9, "chalcogens": {"S": 80, "Te": 20}}, "nominal_atomic_percent": {"As": 29, "Ge": 18, "Ga": 9, "S": 35.2, "Te": 8.8}, "method": "One small cell of this glass, which a learned potential quenched from the melt. r²SCAN-D3 in the DFT code relaxed the atoms without spin, in a cell whose volume the potential had set, and HSE06 was run on the result. A gap lies between a cell's highest filled and lowest empty levels at Γ. The gap without tail states leaves about four orbitals per hundred atoms out of each band. The formation energy is from the elements' crystals, with no correction. The quench is many orders of magnitude faster than any real melt's, and the glass has no hydrogen or pores, so a deposited film may be denser or lighter. This composition may crystallise or unmix when it is really melted. In tests r²SCAN-D3 lowered the potential's resting cells by 20 to 75 meV/atom, so the potential's structures are approximate.", "check_against_measurements": "None of these values has been checked against measurements.", "atoms_in_the_cell": {"As": 23, "Ga": 7, "Ge": 14, "S": 28, "Te": 7}, "shows_crystalline_order": false, "formation_energy_ev_per_atom": -0.169, "r2scan_gap_ev": 1.021, "r2scan_gap_without_tail_states_ev": 1.643, "hse06_gap_ev": 1.433, "hse06_gap_without_tail_states_ev": 2.099, "relaxation": {"converged": true, "steps": 25, "energy_change_ev": -2.774, "largest_force_left_ev_per_angstrom": 0.044}, "structure_from_the_learned_potential": {"cubic_cell_side_angstrom": 12.803, "positions_angstrom": {"As": [[6.173, 2.825, 6.412], [8.486, 2.526, 5.346], [9.98, 0.199, 10.347], [10.208, 0.319, 3.183], [3.413, 0.281, 8.445], [7.961, 1.475, 3.132], [2.114, 9.966, 8.418], [5.689, 10.069, 8.544], [10.486, 3.852, 4.19], [7.613, 0.11, 0.111], [6.277, 1.934, 11.875], [3.91, 11.064, 7.082], [5.587, 4.909, 5.184], [7.098, 4.288, 8.219], [4.535, 7.694, 3.591], [6.551, 0.805, 9.666], [9.705, 1.362, 12.506], [1.509, 4.242, 9.01], [0.973, 6.526, 9.897], [8.379, 3.219, 11.509], [1.143, 12.216, 8.921], [7.855, 11.768, 10.709], [8.564, 2.192, 9.258]], "Ga": [[2.784, 2.551, 3.7], [5.569, 4.295, 2.768], [1.599, 10.235, 4.092], [12.513, 3.202, 2.825], [5.47, 6.851, 9.81], [1.47, 11.794, 11.308], [9.211, 10.12, 5.403]], "Ge": [[7.267, 10.721, 3.203], [11.748, 7.254, 4.241], [11.276, 8.889, 11.188], [2.334, 5.286, 1.315], [8.774, 5.426, 3.414], [0.502, 2.444, 12.169], [0.701, 0.658, 5.431], [10.018, 0.635, 5.613], [10.558, 7.546, 8.125], [0.809, 5.189, 6.62], [3.885, 9.476, 2.002], [8.353, 7.871, 0.309], [1.551, 8.966, 0.986], [3.85, 9.817, 10.203]], "S": [[5.238, 4.535, 9.403], [10.88, 9.657, 9.168], [0.247, 7.192, 7.81], [0.864, 1.175, 3.185], [0.669, 9.582, 11.686], [0.804, 6.824, 0.907], [5.466, 7.976, 7.79], [6.505, 12.73, 3.871], [9.905, 9.627, 12.751], [4.521, 2.356, 2.335], [11.914, 3.598, 0.678], [0.451, 11.299, 5.731], [11.815, 1.559, 6.59], [4.401, 6.156, 1.749], [1.604, 4.538, 3.386], [9.604, 10.884, 3.145], [0.452, 0.322, 0.026], [9.802, 7.307, 2.855], [3.712, 11.477, 11.671], [3.445, 11.272, 3.272], [7.101, 9.421, 4.982], [11.207, 5.3, 5.775], [7.586, 4.622, 1.725], [10.891, 8.719, 5.936], [0.106, 9.928, 2.4], [7.588, 5.944, 5.257], [9.185, 11.855, 6.873], [3.975, 7.872, 11.252]], "Te": [[11.326, 6.259, 10.9], [2.327, 7.834, 4.978], [7.975, 6.952, 10.564], [12.36, 2.7, 9.744], [2.862, 1.902, 6.29], [6.312, 9.824, 0.896], [2.816, 3.615, 12.165]]}}, "structure_relaxed_by_dft": {"cubic_cell_side_angstrom": 12.803, "positions_angstrom": {"As": [[5.967, 2.937, 6.774], [8.098, 2.609, 5.61], [10.281, 12.161, 10.533], [9.734, 0.5, 3.411], [3.689, 0.092, 8.985], [7.38, 1.487, 3.464], [2.337, 9.816, 8.293], [6.012, 9.861, 8.427], [10.302, 3.578, 3.945], [7.901, 0.036, 0.122], [6.696, 2.059, 12.026], [4.188, 11.114, 7.248], [5.557, 4.959, 5.28], [7.296, 4.36, 8.351], [4.349, 7.737, 3.678], [6.679, 0.97, 9.771], [10.132, 1.043, 12.389], [1.677, 4.037, 9.174], [1.045, 6.443, 9.495], [8.938, 3.039, 11.419], [1.316, 12.036, 8.815], [7.816, 11.745, 10.658], [8.583, 2.351, 9.064]], "Ga": [[2.538, 2.471, 3.86], [5.352, 4.286, 2.91], [1.299, 10.294, 4.057], [12.468, 3.318, 2.898], [5.806, 6.934, 10.034], [1.618, 11.853, 11.196], [9.033, 10.06, 5.353]], "Ge": [[6.899, 10.853, 3.389], [11.574, 7.147, 3.941], [11.843, 9.032, 10.885], [2.172, 5.083, 1.428], [8.645, 5.273, 3.147], [0.735, 2.418, 12.17], [0.419, 0.626, 5.507], [9.581, 0.651, 5.858], [10.704, 7.642, 7.941], [0.21, 4.443, 6.361], [3.691, 9.55, 2.149], [8.566, 8.882, 0.169], [1.46, 8.894, 1.106], [4.135, 9.671, 9.998]], "S": [[5.781, 4.657, 10.014], [11.706, 9.648, 8.798], [0.169, 6.678, 7.384], [0.599, 1.195, 3.27], [1.208, 9.519, 11.653], [0.728, 6.817, 1.065], [5.4, 7.724, 7.922], [6.263, 12.653, 4.51], [10.63, 10.509, 12.159], [4.163, 2.438, 2.358], [12.234, 3.644, 0.699], [12.771, 11.3, 5.589], [11.532, 1.605, 6.601], [4.216, 6.172, 1.933], [1.358, 4.539, 3.961], [9.203, 11.044, 3.155], [0.957, 0.335, 0.115], [9.708, 7.1, 2.48], [4.042, 11.76, 11.054], [3.136, 11.369, 3.264], [6.95, 9.234, 4.874], [10.888, 5.072, 5.539], [7.284, 4.413, 1.652], [10.785, 8.665, 5.656], [12.702, 9.937, 2.276], [7.552, 5.933, 5.01], [9.093, 11.637, 6.992], [4.327, 7.966, 11.44]], "Te": [[11.556, 6.426, 10.861], [2.226, 8.025, 5.086], [8.228, 7.905, 10.607], [12.406, 2.578, 9.84], [2.664, 1.643, 6.32], [5.926, 10.358, 0.99], [2.86, 3.839, 11.62]]}}, "run_times": ["a learned potential's quench at 0.5 K/ps in LAMMPS, 4 melts to a run, 4 runs (400 to 401 atoms): 7,686 to 8,799 s each on 4 vCPUs (AMD EPYC).", "a learned potential's quench of 6 small cells in LAMMPS (79 atoms): 335 s on 4 vCPUs (AMD EPYC).", "r²SCAN-D3 relaxation, 6 runs (79 to 80 atoms): 101 to 228 s each on 16 vCPUs (AMD EPYC).", "r²SCAN-D3 single point, 6 runs (79 to 80 atoms): 9 to 15 s each on 16 vCPUs (AMD EPYC).", "HSE06 single point, 6 runs (79 to 80 atoms): 21 to 36 s each on 16 vCPUs (AMD EPYC)."]}